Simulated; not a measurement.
{"material": "P6₃/mcm Hf₅Al₃N(10-10) on P2₁3 ZrOS(110)", "family": "metals on semiconductors and insulators", "design": {"substrate": "ZrOS", "film": "Hf5Al3N", "fit": 1}, "method": "One abrupt interface between two stoichiometric slabs in vacuum, at 0 K, with the film strained to the substrate. Indices are on the axes of each space group's standard setting. Each crystal was relaxed beforehand in r²SCAN+rVV10 in VASP. The learned potential PET-MAD ranked its faces and endings, and with D3 chose the arrangement, and but for magnetic metals and some other magnets set the film's thinning and inner displacements and each slab's far face, which DFT holds as they are. r²SCAN+rVV10 in our DFT code (PAW, 480 eV, dipole correction) relaxed up to 6 Å on each side of the interface, and the same atoms of each slab alone, for up to three pairs of endings. The values are those of the pair with the highest work of separation less the cost of its two cuts, which is the potential's less what the bare slabs gain in DFT. Band edges are those of the unstrained bulk crystals in HSE06, plus any spin–orbit shift from r²SCAN in VASP, lined up by the atoms' potentials in each slab's middle, and followed to the interface along any field there.", "check_against_measurements": {"summary": "The barriers were compared with published measurements on 249 pairs, whatever face was measured and with a pair's two barriers related by its measured gap, and were 0.45 eV off for electrons and 0.53 for holes (root mean square), with the largest misses on wide gaps. Their differences between two substrates under one metal beat predicting none, though for electrons only narrowly without the gaps of over 5 eV, but those between two metals on one substrate didn't: they were 0.44 eV off against 0.38, though 70% of those measured at 0.2 eV or more had the right sign. The works were compared with those of 62 pairs, mostly from liquid drops on ceramics or glass and then raised by 28% (the median by which the solid metals' calculated surface energies exceed their liquids' measured surface tensions), and were 0.76 J/m² too high on average, most of all on nitrides, SiC and diamond, and their differences were worse than predicting none (1.04 against 0.54 J/m²). The dipole is unchecked. Where two metals' barriers were calculated to differ by 0.65 eV or more, the measured difference was typically a third of that, so a ranking of metals is the calculation's, and may not hold in real contacts. The 25 electron barriers that were calculated at 0.6 eV or less, with 1.5 eV or more for holes, were 0.5 eV too low on average. About a fifth of the library was added after this comparison: most of its magnets, ordered alloys and semimetals, every crystal of over 24 atoms, and those with Pr, Nd or a noble gas. Eleven electron barriers with those metals, seven of them Cr's, were then 0.77 eV off, or 0.43 without Cr on BN, which was 2.2 eV too low. Three more were stopped unfinished.", "properties": {"electron barrier": {"bar": "missed, with an error in a change of substrate of 0.63 eV, against a bar of 0.40 and 1.31 for predicting no change", "least_change_taken_as_resolved": "0.65 eV"}, "hole barrier": {"bar": "missed, with an error in a change of substrate of 0.80 eV, against a bar of 0.40 and 1.71 for predicting no change", "least_change_taken_as_resolved": "0.8 eV"}}, "failed": {"a barrier's change between two metals on one substrate": "an error of 0.44 eV, against a bar of 0.40 and 0.38 for predicting no change", "work of separation": "an error in a change of 1.04 J/m², against a bar of 0.45 and 0.54 for predicting no change"}}, "known_limit": "Against measurements of liquid metals on crystals with a gap, this method's works of separation did worse than predicting no change. They are those of ideal, clean faces, and can be many times the measured ones, above all on diamond, SiC and nitrides.", "warnings": ["Nothing tests how far the two crystals would react in time, or whether this interface could be grown. Other faces, endings or oxygen contents can give very different values."], "substrate": {"formula": "ZrOS", "space_group": "P2_13", "lattice_lengths_A": [5.708, 5.708, 5.708], "face": "(110)", "cells_in_the_ending": 1, "outer_planes_before_relaxing": "S, ZrOS at 0.7 Å, ZrO at 1.3 Å, ZrO at 2.0 Å", "on_the_relaxed_bare_face": "each element's outermost atom lies at a depth of 0.0 Å for S, 0.8 Å for O and 1.0 Å for Zr", "hse06_gap_eV": 3.48, "r2scan_rvv10_gap_without_spin_orbit_coupling_eV": 2.82, "spin_orbit_coupling_included": true, "bare_ionisation_energy_eV": 7.02, "bare_electron_affinity_eV": 3.54}, "film": {"formula": "Hf5Al3N", "space_group": "P6_3/mcm", "lattice_lengths_A": [8.031, 8.031, 5.629], "face": "(10-10)", "cells_in_the_ending": 1, "outer_planes_before_relaxing": "Al₂, Hf₂ at 0.5 Å, Hf₂ at 1.2 Å, Hf₂Al₂N₂ at 2.8 Å", "on_the_relaxed_bare_face": "each element's outermost atom lies at a depth of 0.0 Å for Al, 0.6 Å for Hf and 2.9 Å for N", "note": "The lattice lengths are the unstrained crystal's, and the bare levels the strained film's.", "bare_work_function_eV": 4.73}, "fit": "1 cell of Hf₅Al₃N(10-10) on 1 of ZrOS(110), with [0001] along [001], in 46.1 Å² and 96 atoms; the film is strained by +1.4% and +0.5% in the plane and −0.5% along its normal", "values": {"electron_barrier_eV": 0.41, "hole_barrier_eV": 3.07, "work_of_separation_J_per_m2": 1.92, "shortest_distance_across_A": 2.1, "interface_dipole_eV": 0.78}, "standard_errors": {}, "definitions": {"electron_barrier_eV": "The substrate's conduction edge less the Fermi level.", "hole_barrier_eV": "The Fermi level less the substrate's valence edge.", "work_of_separation_J_per_m2": "The energy to part the interface into two relaxed slabs, with the film still strained.", "shortest_distance_across_A": "The shortest distance between an atom of the substrate and one of the film.", "interface_dipole_eV": "How far joining raises the film's levels against the substrate's, from where a common vacuum level puts them."}, "search": ["the learned potential PET-MAD, with D3's dispersion, relaxed 32 placings, and has a work of separation of 2.36 J/m² for this one", "ZrOS ends, before relaxing and in one cell of its face, in S, ZrOS at 0.7 Å, ZrO at 1.3 Å, ZrO at 2.0 Å", "Hf₅Al₃N ends, before relaxing and in one cell of its face, in Al₂, Hf₂ at 0.5 Å, Hf₂ at 1.2 Å, Hf₂Al₂N₂ at 2.8 Å"], "other_endings": [], "bonding": "shortest distance across 2.10 Å (Al–O, the film's atom first); contacts within 1.17 times their covalent radii and 0.7 Å of both atoms' shortest: Al–O 2.2 per nm² at 2.10 Å, Hf–O 2.2 per nm² at 2.16 Å, Al–S 2.2 per nm² at 2.32 Å, Hf–S 10.9 per nm² at 2.51–2.78 Å, Al–Zr 2.2 per nm² at 3.00 Å, Hf–Zr 2.2 per nm² at 3.17 Å", "structure": {"cell_A": [[5.708, 0.0, 0.0], [0.0, 8.072, 0.0], [0.0, 0.0, 48.0]], "symbols": "S Zr O S Zr O O Zr Zr O S S S Zr O S Zr O O Zr Zr O S S S Zr O S Zr O O Zr Zr O S S S Zr O S Zr O O Zr Zr O S S S Zr O S Zr O O Zr Zr O S S Al Al Hf Hf Hf Hf Hf Hf Al Al N N Hf Hf Hf Hf Al Al Al Al Hf Hf Hf Hf Hf Hf Al Al N N Hf Hf Hf Hf Al Al", "substrate_atoms": 60, "positions_from_the_learned_potential_A": [[5.12, 6.31, 7.38], [4.73, 0.52, 8.4], [2.35, 5.16, 8.15], [0.27, 2.59, 7.88], [3.85, 4.04, 8.71], [3.21, 1.99, 8.69], [0.64, 8.05, 9.42], [1.07, 5.97, 9.43], [1.82, 1.51, 10.13], [5.17, 4.8, 10.09], [3.31, 7.42, 10.18], [2.39, 4.02, 10.82], [5.21, 2.03, 11.43], [4.7, 4.63, 12.14], [2.31, 1.27, 12.14], [0.48, 6.72, 12.14], [3.88, 0.0, 12.71], [3.39, 6.05, 12.9], [0.54, 4.04, 13.4], [1.02, 2.02, 13.59], [1.83, 5.48, 14.16], [5.17, 0.76, 14.16], [3.33, 3.37, 14.16], [2.38, 0.0, 14.83], [5.24, 6.05, 15.51], [4.69, 0.57, 16.18], [2.31, 5.29, 16.18], [0.47, 2.69, 16.18], [3.88, 4.04, 16.75], [3.39, 2.02, 16.94], [0.54, 0.0, 17.43], [1.02, 6.05, 17.62], [1.83, 1.45, 18.2], [5.17, 4.8, 18.2], [3.33, 7.4, 18.2], [2.38, 4.04, 18.86], [5.24, 2.02, 19.54], [4.69, 4.61, 20.21], [2.31, 1.25, 20.21], [0.47, 6.72, 20.21], [3.88, 0.0, 20.79], [3.39, 6.05, 20.98], [0.54, 4.04, 21.47], [1.03, 2.04, 21.6], [1.82, 5.49, 22.2], [5.18, 0.77, 22.2], [3.33, 3.36, 22.23], [2.35, 0.01, 23.04], [5.17, 6.07, 23.49], [4.7, 0.59, 24.15], [2.27, 5.24, 24.31], [0.48, 2.68, 24.19], [3.87, 4.02, 24.71], [3.55, 2.0, 25.13], [0.26, 8.06, 25.71], [0.84, 6.03, 25.62], [1.8, 1.41, 26.1], [4.8, 5.02, 26.21], [3.0, 7.23, 26.95], [1.48, 3.76, 27.0], [0.39, 3.93, 40.62], [3.25, 7.09, 40.62], [1.83, 1.48, 40.03], [4.69, 1.46, 40.0], [3.26, 4.59, 39.24], [0.41, 6.42, 39.24], [0.41, 3.68, 37.74], [3.27, 7.33, 37.74], [0.42, 0.68, 37.72], [3.25, 2.26, 37.71], [1.83, 5.51, 37.71], [4.69, 5.51, 37.71], [0.41, 6.41, 36.14], [3.26, 4.61, 36.14], [1.83, 1.47, 35.42], [4.69, 1.47, 35.43], [3.27, 7.14, 34.93], [0.4, 3.88, 34.92], [0.4, 7.92, 33.6], [3.26, 3.1, 33.61], [1.83, 5.51, 33.11], [4.69, 5.51, 33.1], [3.27, 0.57, 32.38], [0.4, 2.38, 32.36], [0.39, 7.73, 30.81], [3.28, 3.3, 30.84], [0.29, 4.72, 30.78], [3.39, 6.3, 30.8], [1.83, 1.46, 30.84], [4.69, 1.49, 30.79], [0.54, 2.39, 29.21], [3.18, 0.53, 29.24], [1.84, 5.57, 28.68], [4.7, 5.51, 28.27], [3.39, 3.01, 28.13], [0.28, 7.96, 28.04]], "relaxed_positions_A": [[5.12, 6.31, 7.38], [4.73, 0.52, 8.4], [2.35, 5.16, 8.15], [0.27, 2.59, 7.88], [3.85, 4.04, 8.71], [3.21, 1.99, 8.69], [0.64, 8.05, 9.42], [1.07, 5.97, 9.43], [1.82, 1.51, 10.13], [5.17, 4.8, 10.09], [3.31, 7.42, 10.18], [2.39, 4.02, 10.82], [5.21, 2.03, 11.43], [4.7, 4.63, 12.14], [2.31, 1.27, 12.14], [0.48, 6.72, 12.14], [3.88, 0.0, 12.71], [3.39, 6.05, 12.9], [0.54, 4.04, 13.4], [1.02, 2.02, 13.59], [1.83, 5.48, 14.16], [5.17, 0.76, 14.16], [3.33, 3.37, 14.16], [2.38, 0.0, 14.83], [5.24, 6.05, 15.51], [4.69, 0.57, 16.18], [2.31, 5.29, 16.18], [0.47, 2.69, 16.18], [3.88, 4.04, 16.75], [3.39, 2.02, 16.94], [0.54, 0.0, 17.43], [1.02, 6.05, 17.62], [1.83, 1.45, 18.2], [5.17, 4.8, 18.2], [3.33, 7.4, 18.2], [2.38, 4.04, 18.86], [5.24, 2.02, 19.54], [4.69, 4.61, 20.21], [2.31, 1.25, 20.21], [0.47, 6.72, 20.21], [3.88, 0.0, 20.79], [3.39, 6.05, 20.98], [0.54, 4.04, 21.47], [1.03, 2.04, 21.64], [1.84, 5.48, 22.26], [5.18, 0.77, 22.18], [3.34, 3.36, 22.22], [2.36, -0.0, 23.01], [5.2, 6.08, 23.5], [4.74, 0.56, 24.18], [2.31, 5.23, 24.31], [0.51, 2.66, 24.19], [3.9, 4.0, 24.78], [3.57, 1.96, 25.07], [0.28, 8.08, 25.85], [0.88, 6.01, 25.67], [1.87, 1.42, 26.12], [4.83, 5.06, 26.2], [3.01, 7.26, 26.94], [1.49, 3.74, 26.99], [0.37, 3.92, 40.6], [3.23, 7.09, 40.59], [1.81, 1.48, 40.01], [4.67, 1.46, 39.98], [3.24, 4.59, 39.22], [0.39, 6.41, 39.22], [0.38, 3.67, 37.72], [3.25, 7.33, 37.72], [0.4, 0.67, 37.69], [3.23, 2.26, 37.69], [1.81, 5.5, 37.69], [4.67, 5.5, 37.69], [0.39, 6.41, 36.12], [3.24, 4.61, 36.12], [1.81, 1.47, 35.4], [4.67, 1.47, 35.4], [3.24, 7.14, 34.91], [0.38, 3.87, 34.9], [0.38, 7.91, 33.58], [3.24, 3.1, 33.58], [1.81, 5.51, 33.09], [4.67, 5.5, 33.08], [3.23, 0.57, 32.34], [0.38, 2.37, 32.34], [0.36, 7.74, 30.74], [3.24, 3.31, 30.83], [0.29, 4.74, 30.79], [3.36, 6.29, 30.8], [1.8, 1.46, 30.79], [4.67, 1.49, 30.75], [0.52, 2.42, 29.18], [3.16, 0.55, 29.21], [1.82, 5.57, 28.67], [4.7, 5.52, 28.3], [3.39, 3.06, 28.12], [0.2, 7.97, 27.94]], "largest_force_eV_per_A": 0.065}, "run_times": ["structure search with the learned potential PET-MAD and D3 (96 atoms): 252 s on 16 vCPUs (AMD EPYC).", "r²SCAN+rVV10 potentials and edges of a bulk crystal in our DFT code (12 atoms): 5 s on 16 vCPUs (AMD EPYC).", "HSE06 band edges of a bulk crystal in our DFT code (12 atoms): 12 s on 16 vCPUs (AMD EPYC).", "r²SCAN+rVV10 relaxation of a slab in our DFT code, 3 runs (36 to 96 atoms): 48 to 190 s each on 16 vCPUs (AMD EPYC, Intel Xeon).", "r²SCAN+rVV10 single point of a slab in our DFT code, 3 runs (36 to 96 atoms): 41 to 199 s each on 16 vCPUs (AMD EPYC)."]}